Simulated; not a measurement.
{"series": "Diffusion of As along the Σ11 (113)[1-10] symmetric tilt boundary of metals", "what_changes": "the host", "about": "These values are gathered from the members' own records, and the series may have further members that aren't given here. A pair of members is compared in the methods that have both. The methods disagree on it if two put it in opposite orders, each by more than any stated margin, and it's otherwise too close to tell if one is within that margin. Signs are counted likewise. A percentage is null where the mean size is within the margin. Agreement between methods doesn't show that they're right.", "quantities": [{"quantity": "activation energy in the easiest direction, in eV", "methods_and_checks": ["r²SCAN forms and saddles in the DFT code, from a learned potential's search, with the other methods as single points on those structures, scaled to their own lattices. They're at 0 K, with one defect in a small periodic cell. Each activation energy counts from the lowest state in its own cell, so a boundary that binds the mover can have a higher one than the crystal and still carry more. H, B, C, N and O were made to travel only as interstitials. This sort missed its lab check, of activation energies in metals. Differences between guests in one metal were off by 0.41 eV, or 148% of their measured size. Differences between metals' self-diffusion were off by 0.50 eV, or 54% of their measured size. Most guests' measurements are of the triple product, which includes segregation, and were compared with the route's top over the guest in the perfect crystal. The median of three of our higher-energy boundaries stood for a polycrystal. Each was taken in its easiest direction, though a real polycrystal needs the harder ones too."], "members": [{"member": "Cu (fcc)", "r²SCAN": 1.22, "PBEsol": 1.32, "RPBE": 1.05}, {"member": "Rh (fcc)", "r²SCAN": 2.41, "PBEsol": 2.66, "RPBE": 2.23}, {"member": "Ir (fcc)", "r²SCAN": 2.56, "PBEsol": 2.83, "RPBE": 2.37}], "agreement": {"margin": 0.05, "all methods": {"on_each_member's_sign": {"agree": 3, "disagree": 0}, "on_each_pair's_order": {"agree": 3, "disagree": 0}}, "PBEsol against r²SCAN": {"on_each_member's_sign": {"agree": 3, "disagree": 0}, "on_each_pair's_order": {"agree": 3, "disagree": 0}, "mean_difference": 0.207, "mean_absolute_difference_as_percent_of_the_mean_size": 10.0, "mean_absolute_difference_in_changes_between_members_as_percent_of_their_mean_size": 12.7}, "RPBE against r²SCAN": {"on_each_member's_sign": {"agree": 3, "disagree": 0}, "on_each_pair's_order": {"agree": 3, "disagree": 0}, "mean_difference": -0.18, "mean_absolute_difference_as_percent_of_the_mean_size": 8.7, "mean_absolute_difference_in_changes_between_members_as_percent_of_their_mean_size": 1.5}}}, {"quantity": "segregation energy of the lowest state, in eV (negative where it's bound)", "methods_and_checks": ["r²SCAN forms and saddles in the DFT code, from a learned potential's search, with the other methods as single points on those structures, scaled to their own lattices. They're at 0 K, with one defect in a small periodic cell. Each activation energy counts from the lowest state in its own cell, so a boundary that binds the mover can have a higher one than the crystal and still carry more. H, B, C, N and O were made to travel only as interstitials. This sort missed its lab check, of activation energies in metals. Differences between guests in one metal were off by 0.41 eV, or 148% of their measured size. Differences between metals' self-diffusion were off by 0.50 eV, or 54% of their measured size. Most guests' measurements are of the triple product, which includes segregation, and were compared with the route's top over the guest in the perfect crystal. The median of three of our higher-energy boundaries stood for a polycrystal. Each was taken in its easiest direction, though a real polycrystal needs the harder ones too."], "members": [{"member": "Cu (fcc)", "r²SCAN": -0.24, "PBEsol": -0.24, "RPBE": -0.19}, {"member": "Rh (fcc)", "r²SCAN": -0.48, "PBEsol": -0.5, "RPBE": -0.45}, {"member": "Ir (fcc)", "r²SCAN": -0.85, "PBEsol": -0.83, "RPBE": -0.76}], "agreement": {"margin": 0.05, "all methods": {"on_each_member's_sign": {"agree": 3, "disagree": 0}, "on_each_pair's_order": {"agree": 3, "disagree": 0}}, "PBEsol against r²SCAN": {"on_each_member's_sign": {"agree": 3, "disagree": 0}, "on_each_pair's_order": {"agree": 3, "disagree": 0}, "mean_difference": 0.0, "mean_absolute_difference_as_percent_of_the_mean_size": 2.5, "mean_absolute_difference_in_changes_between_members_as_percent_of_their_mean_size": 6.6}, "RPBE against r²SCAN": {"on_each_member's_sign": {"agree": 3, "disagree": 0}, "on_each_pair's_order": {"agree": 3, "disagree": 0}, "mean_difference": 0.0567, "mean_absolute_difference_as_percent_of_the_mean_size": 10.8, "mean_absolute_difference_in_changes_between_members_as_percent_of_their_mean_size": 9.8}}}, {"quantity": "activation energy in the easiest direction less the perfect crystal's, in eV", "methods_and_checks": ["r²SCAN forms and saddles in the DFT code, from a learned potential's search, with the other methods as single points on those structures, scaled to their own lattices. They're at 0 K, with one defect in a small periodic cell. Each activation energy counts from the lowest state in its own cell, so a boundary that binds the mover can have a higher one than the crystal and still carry more. H, B, C, N and O were made to travel only as interstitials. This sort missed its lab check, of activation energies in metals. Differences between guests in one metal were off by 0.41 eV, or 148% of their measured size. Differences between metals' self-diffusion were off by 0.50 eV, or 54% of their measured size. Most guests' measurements are of the triple product, which includes segregation, and were compared with the route's top over the guest in the perfect crystal. The median of three of our higher-energy boundaries stood for a polycrystal. Each was taken in its easiest direction, though a real polycrystal needs the harder ones too."], "members": [{"member": "Cu (fcc)", "r²SCAN": -0.42, "PBEsol": -0.46, "RPBE": -0.38}, {"member": "Rh (fcc)", "r²SCAN": -0.32, "PBEsol": -0.46, "RPBE": -0.32}, {"member": "Ir (fcc)", "r²SCAN": -0.42, "PBEsol": -0.6, "RPBE": -0.51}], "agreement": {"margin": 0.05, "all methods": {"on_each_member's_sign": {"agree": 3, "disagree": 0}, "on_each_pair's_order": {"agree": 1, "disagree": 0, "too_close_to_tell": 2}}, "PBEsol against r²SCAN": {"on_each_member's_sign": {"agree": 3, "disagree": 0}, "on_each_pair's_order": {"agree": 1, "disagree": 0, "too_close_to_tell": 2}, "mean_difference": -0.12, "mean_absolute_difference_as_percent_of_the_mean_size": 31.0, "mean_absolute_difference_in_changes_between_members_as_percent_of_their_mean_size": 140.0}, "RPBE against r²SCAN": {"on_each_member's_sign": {"agree": 3, "disagree": 0}, "on_each_pair's_order": {"agree": 2, "disagree": 0, "too_close_to_tell": 1}, "mean_difference": -0.0167, "mean_absolute_difference_as_percent_of_the_mean_size": 11.2, "mean_absolute_difference_in_changes_between_members_as_percent_of_their_mean_size": 130.0}}}, {"quantity": "activation energy of that mover's dilute flux in the easiest direction less the perfect crystal's, in eV (with the segregation energy counted)", "methods_and_checks": ["r²SCAN forms and saddles in the DFT code, from a learned potential's search, with the other methods as single points on those structures, scaled to their own lattices. They're at 0 K, with one defect in a small periodic cell. Each activation energy counts from the lowest state in its own cell, so a boundary that binds the mover can have a higher one than the crystal and still carry more. H, B, C, N and O were made to travel only as interstitials. This sort missed its lab check, of activation energies in metals. Differences between guests in one metal were off by 0.41 eV, or 148% of their measured size. Differences between metals' self-diffusion were off by 0.50 eV, or 54% of their measured size. Most guests' measurements are of the triple product, which includes segregation, and were compared with the route's top over the guest in the perfect crystal. The median of three of our higher-energy boundaries stood for a polycrystal. Each was taken in its easiest direction, though a real polycrystal needs the harder ones too."], "members": [{"member": "Cu (fcc)", "r²SCAN": -0.66, "PBEsol": -0.7, "RPBE": -0.57}, {"member": "Rh (fcc)", "r²SCAN": -0.81, "PBEsol": -0.96, "RPBE": -0.77}, {"member": "Ir (fcc)", "r²SCAN": -1.27, "PBEsol": -1.43, "RPBE": -1.27}], "agreement": {"margin": 0.05, "all methods": {"on_each_member's_sign": {"agree": 3, "disagree": 0}, "on_each_pair's_order": {"agree": 3, "disagree": 0}}, "PBEsol against r²SCAN": {"on_each_member's_sign": {"agree": 3, "disagree": 0}, "on_each_pair's_order": {"agree": 3, "disagree": 0}, "mean_difference": -0.117, "mean_absolute_difference_as_percent_of_the_mean_size": 12.8, "mean_absolute_difference_in_changes_between_members_as_percent_of_their_mean_size": 19.7}, "RPBE against r²SCAN": {"on_each_member's_sign": {"agree": 3, "disagree": 0}, "on_each_pair's_order": {"agree": 3, "disagree": 0}, "mean_difference": 0.0433, "mean_absolute_difference_as_percent_of_the_mean_size": 4.7, "mean_absolute_difference_in_changes_between_members_as_percent_of_their_mean_size": 14.8}}}]}